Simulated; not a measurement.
{"material": "P-4m2 AlGaAs₂(001) [zincblende (100)] on I-42d ZnSnSb₂(100)", "family": "junctions of semiconductors and insulators", "design": {"substrate": "ZnSnSb2", "film": "AlGaAs2", "fit": 1}, "method": "One abrupt interface between two stoichiometric slabs in vacuum, at 0 K, with the film strained to the substrate. Indices are on the axes of each space group's standard setting. Each crystal was relaxed beforehand in r²SCAN+rVV10 in VASP. The learned potential PET-MAD ranked its faces and endings, and with D3 chose the arrangement, and but for magnetic metals and some other magnets set the film's thinning and inner displacements and each slab's far face, which DFT holds as they are. r²SCAN+rVV10 in our DFT code (PAW, 480 eV, dipole correction) relaxed up to 6 Å on each side of the interface, and the same atoms of each slab alone, for up to three pairs of endings. The values are those of the pair with the highest work of separation less the cost of its two cuts, which is the potential's less what the bare slabs gain in DFT. Band edges are those of the unstrained bulk crystals in HSE06, plus any spin–orbit shift from r²SCAN in VASP, lined up by the atoms' potentials in each slab's middle, and followed to the interface along any field there.", "check_against_measurements": {"summary": "The valence offsets were compared with published measurements on 103 pairs, whatever face was measured, and the conduction offsets on 40, many of them derived from measured gaps. They were 0.91 and 0.93 eV off (root mean square). Half of the valence offsets were within 0.38 eV, but 19 missed by over 1 eV, and the worst by 3.9 eV. Sorted afterwards, those with a face that is said to be made neutral by a partly filled plane, or with a warning of a field, did no better than predicting no change, and those with a gap of over 6 eV were about 1.2 eV off. The work and the dipole are unchecked. About a fifth of the library was added after this comparison: most of its magnets, ordered alloys and semimetals, every crystal of over 24 atoms, and those with Pr, Nd or a noble gas.", "properties": {"valence offset": {"bar": "missed, with a mean error in a change of 0.92 eV, against a bar of 0.35 and 1.76 for predicting no change", "least_change_taken_as_resolved": "0.95 eV"}, "conduction offset": {"bar": "missed, with a mean error in a change of 0.70 eV, against a bar of 0.35 and 1.42 for predicting no change", "least_change_taken_as_resolved": "0.95 eV"}}}, "warnings": ["Under this face, AlGaAs₂'s ordered cell has planes with unlike shares of Ga and Al, where a random alloy's are alike. So its bare levels and the values belong to this ordering and ending, and needn't be the alloy's.", "AlGaAs₂ is a small ordered cell, which stands for a crystal whose mixed atoms are usually disordered. Its gap and band edges may differ from a random one's by a few tenths of an eV.", "Nothing tests how far the two crystals would react in time, or whether this interface could be grown. Other faces, endings or oxygen contents can give very different values."], "caution": "Some of these results are doubtful; see the notes after them.", "substrate": {"formula": "ZnSnSb2", "space_group": "I-42d", "lattice_lengths_A": [6.287, 6.287, 12.616], "face": "(100)", "cells_in_the_ending": 1, "outer_planes_before_relaxing": "Sb₂, Zn₂Sn₂ at 1.7 Å (the cut goes through a plane of Sb₃, and leaves it partly filled, with Sb₂)", "on_the_relaxed_bare_face": "each element's outermost atom lies at a depth of 0.0 Å for Sb, 1.7 Å for Sn and 1.8 Å for Zn", "hse06_gap_eV": 0.36, "r2scan_rvv10_gap_without_spin_orbit_coupling_eV": 0.23, "spin_orbit_coupling_included": true, "bare_ionisation_energy_eV": 4.48, "bare_electron_affinity_eV": 4.11}, "film": {"formula": "AlGaAs2", "space_group": "P-4m2", "lattice_lengths_A": [3.996, 3.996, 5.672], "face": "(001)", "cells_in_the_ending": 2, "outer_planes_before_relaxing": "Ga, As₂ at 1.4 Å, Al₂ at 2.8 Å", "on_the_relaxed_bare_face": "each element's outermost atom lies at a depth of 0.0 Å for Ga, 0.1 Å for As and 1.6 Å for Al", "note": "The lattice lengths are the unstrained crystal's, and the bare levels the strained film's.", "hse06_gap_eV": 1.75, "r2scan_rvv10_gap_without_spin_orbit_coupling_eV": 1.46, "spin_orbit_coupling_included": true, "bare_ionisation_energy_eV": 5.19, "bare_electron_affinity_eV": 3.44}, "fit": "10 cells of AlGaAs₂(001) on 2 of ZnSnSb₂(100), with [1-30] along [010], in 158.6 Å² and 272 atoms; the film is strained by −0.2% and −0.5% in the plane and +0.3% along its normal", "values": {"valence_offset_eV": -0.91, "conduction_offset_eV": 0.48, "work_of_separation_J_per_m2": 0.62, "shortest_distance_across_A": 2.38, "interface_dipole_eV": -0.2, "alignment": "straddling (type I), with the lower conduction edge in ZnSnSb₂ and the higher valence edge in ZnSnSb₂"}, "standard_errors": {}, "definitions": {"valence_offset_eV": "The film's valence edge less the substrate's.", "conduction_offset_eV": "The film's conduction edge less the substrate's.", "work_of_separation_J_per_m2": "The energy to part the interface into two relaxed slabs, with the film still strained.", "shortest_distance_across_A": "The shortest distance between an atom of the substrate and one of the film.", "interface_dipole_eV": "How far joining raises the film's levels against the substrate's, from where a common vacuum level puts them."}, "search": ["the learned potential PET-MAD, with D3's dispersion, relaxed 32 placings, and has a work of separation of 0.60 J/m² for this one", "ZnSnSb₂ ends, before relaxing and in one cell of its face, in Sb₂, Zn₂Sn₂ at 1.7 Å (the cut goes through a plane of Sb₃, and leaves it partly filled, with Sb₂)", "AlGaAs₂(001) is made neutral by a partly filled outer plane, and ends, before relaxing and in 2 cells of its face, in Ga, As₂ at 1.4 Å, Al₂ at 2.8 Å", "AlGaAs₂'s indices are on its ordered cell's axes, and its (001) is the (100) face of its parent zincblende"], "other_endings": [], "bonding": "shortest distance across 2.38 Å (Ga–Zn, the film's atom first); contacts within 1.17 times their covalent radii and 0.7 Å of both atoms' shortest: Ga–Zn 1.9 per nm² at 2.38–2.52 Å, As–Zn 1.3 per nm² at 2.56 Å, As–Sb 4.4 per nm² at 2.60–2.75 Å, Ga–Sn 1.9 per nm² at 2.61–2.71 Å, Ga–Sb 0.6 per nm² at 2.79 Å", "structure": {"cell_A": [[12.574, 0.0, 0.0], [0.0, 12.616, 0.0], [0.0, 0.0, 57.6]], "symbols": "Sb Sb Zn Zn Sn Sn Sb Sb Sb Sb Zn Zn Sn Sn Sb Sb Sb Sb Zn Zn Sn Sn Sb Sb Sb Sb Zn Zn Sn Sn Sb Sb Sb Sb Zn Zn Sn Sn Sb Sb Sb Sb Zn Zn Sn Sn Sb Sb Sb Sb Zn Zn Sn Sn Sb Sb Sb Sb Zn Zn Sn Sn Sb Sb Sb Sb Zn Zn Sn Sn Sb Sb Sb Sb Zn Zn Sn Sn Sb Sb Sb Sb Zn Zn Sn Sn Sb Sb Sb Sb Zn Zn Sn Sn Sb Sb Sb Sb Zn Zn Sn Sn Sb Sb Sb Sb Zn Zn Sn Sn Sb Sb Ga As As Al Al As As Ga Ga As As Al Al As As Ga Ga As As Al Al As As Ga Ga As As Al Al As As Ga Ga As As Al Al As As Ga Ga As As Al Al As As Ga Ga As As Al Al As As Ga Ga As As Al Al As As Ga Ga As As Al Al As As Ga Ga As As Al Al As As Ga Ga As As Al Al As As Ga Ga As As Al Al As As Ga Ga As As Al Al As As Ga Ga As As Al Al As As Ga Ga As As Al Al As As Ga Ga As As Al Al As As Ga Ga As As Al Al As As Ga Ga As As Al Al As As Ga Ga As As Al Al As As Ga Ga As As Al Al As As Ga", "substrate_atoms": 112, "positions_from_the_learned_potential_A": [[5.5, 4.49, 6.94], [1.2, 2.34, 6.9], [2.34, 8.56, 9.02], [0.42, 0.64, 8.73], [3.28, 3.42, 8.57], [0.52, 6.52, 8.64], [1.5, 11.02, 9.81], [4.62, 7.72, 10.06], [4.75, 1.57, 10.15], [1.66, 4.73, 10.48], [12.54, 3.11, 11.68], [3.2, 6.33, 11.77], [12.51, 9.46, 11.64], [3.09, 12.53, 11.68], [4.72, 4.73, 13.1], [1.4, 1.58, 13.27], [1.74, 7.88, 13.27], [4.72, 11.04, 13.44], [3.14, 9.46, 14.84], [0.0, 0.0, 14.84], [3.14, 3.15, 14.84], [0.0, 6.31, 14.84], [1.57, 11.04, 16.24], [4.55, 7.88, 16.41], [4.88, 1.58, 16.41], [1.57, 4.73, 16.58], [0.0, 3.15, 17.98], [3.14, 6.31, 17.98], [0.0, 9.46, 17.98], [3.14, 0.0, 17.98], [4.72, 4.73, 19.39], [1.4, 1.58, 19.56], [1.74, 7.88, 19.56], [4.72, 11.04, 19.72], [3.14, 9.46, 21.13], [0.0, 0.0, 21.13], [3.14, 3.15, 21.13], [0.0, 6.31, 21.13], [1.57, 11.04, 22.53], [4.55, 7.88, 22.7], [4.88, 1.58, 22.7], [1.57, 4.73, 22.87], [0.01, 3.13, 24.28], [3.04, 6.38, 24.33], [0.12, 9.33, 24.36], [3.18, 12.6, 24.26], [4.91, 4.89, 25.41], [1.8, 1.89, 25.8], [1.7, 7.65, 26.29], [4.33, 10.66, 25.98], [2.81, 7.92, 28.94], [0.39, 0.01, 26.9], [3.84, 3.45, 27.57], [12.38, 5.82, 27.53], [5.15, 1.04, 28.94], [0.28, 3.23, 29.17], [11.79, 4.49, 6.94], [7.48, 2.34, 6.9], [8.62, 8.56, 9.02], [6.7, 0.64, 8.73], [9.57, 3.42, 8.57], [6.81, 6.52, 8.64], [7.79, 11.02, 9.81], [10.91, 7.72, 10.06], [11.04, 1.57, 10.15], [7.94, 4.73, 10.48], [6.25, 3.11, 11.68], [9.48, 6.33, 11.77], [6.22, 9.46, 11.64], [9.37, 12.53, 11.68], [11.0, 4.73, 13.1], [7.69, 1.58, 13.27], [8.03, 7.88, 13.27], [11.0, 11.04, 13.44], [9.43, 9.46, 14.84], [6.29, 0.0, 14.84], [9.43, 3.15, 14.84], [6.29, 6.31, 14.84], [7.86, 11.04, 16.24], [10.83, 7.88, 16.41], [11.17, 1.58, 16.41], [7.86, 4.73, 16.58], [6.29, 3.15, 17.98], [9.43, 6.31, 17.98], [6.29, 9.46, 17.98], [9.43, 0.0, 17.98], [11.0, 4.73, 19.39], [7.69, 1.58, 19.56], [8.03, 7.88, 19.56], [11.0, 11.04, 19.72], [9.43, 9.46, 21.13], [6.29, 0.0, 21.13], [9.43, 3.15, 21.13], [6.29, 6.31, 21.13], [7.86, 11.04, 22.53], [10.83, 7.88, 22.7], [11.17, 1.58, 22.7], [7.86, 4.73, 22.87], [6.32, 3.09, 24.2], [9.41, 6.36, 24.28], [6.26, 9.5, 24.25], [9.47, 12.59, 24.25], [10.77, 4.55, 25.65], [7.5, 1.33, 25.81], [8.06, 8.03, 25.86], [11.08, 11.04, 25.99], [8.53, 10.31, 27.16], [6.34, 11.88, 27.13], [8.93, 3.2, 27.38], [5.61, 7.17, 27.1], [9.89, 11.78, 29.28], [6.69, 4.89, 28.36], [10.11, 11.23, 50.7], [8.31, 4.02, 50.66], [9.38, 0.78, 50.65], [10.1, 4.93, 49.16], [11.36, 1.14, 49.16], [6.96, 1.77, 47.71], [10.74, 3.04, 47.72], [10.11, 11.23, 46.3], [8.85, 2.4, 46.3], [8.22, 4.3, 44.87], [9.48, 0.51, 44.87], [10.11, 4.93, 43.45], [11.36, 1.14, 43.45], [6.96, 1.77, 42.03], [10.73, 3.03, 42.03], [10.11, 11.23, 40.61], [8.85, 2.4, 40.61], [8.22, 4.3, 39.18], [9.48, 0.51, 39.18], [10.11, 4.93, 37.76], [11.36, 1.14, 37.76], [6.96, 1.77, 36.34], [10.73, 3.03, 36.34], [10.1, 11.22, 34.93], [8.84, 2.45, 34.95], [8.22, 4.31, 33.48], [9.44, 0.54, 33.58], [10.04, 5.09, 32.04], [11.39, 1.17, 32.29], [7.01, 1.78, 30.71], [10.79, 3.04, 30.87], [9.2, 1.77, 29.55], [0.05, 3.66, 50.7], [10.83, 9.07, 50.66], [11.9, 5.83, 50.65], [0.05, 9.97, 49.16], [1.3, 6.19, 49.16], [9.47, 6.82, 47.71], [0.68, 8.08, 47.72], [0.05, 3.66, 46.3], [11.36, 7.45, 46.3], [10.73, 9.34, 44.87], [11.99, 5.56, 44.87], [0.05, 9.97, 43.45], [1.3, 6.19, 43.45], [9.48, 6.82, 42.03], [0.68, 8.08, 42.03], [0.05, 3.66, 40.61], [11.36, 7.45, 40.61], [10.73, 9.34, 39.18], [11.99, 5.56, 39.18], [0.05, 9.97, 37.76], [1.3, 6.19, 37.76], [9.48, 6.82, 36.34], [0.68, 8.08, 36.34], [0.04, 3.69, 34.93], [11.36, 7.47, 34.94], [10.74, 9.33, 33.49], [11.94, 5.59, 33.52], [0.06, 9.9, 32.07], [1.22, 6.3, 32.13], [9.22, 6.75, 30.43], [0.78, 8.14, 30.54], [11.41, 7.1, 29.61], [5.08, 1.14, 50.7], [3.28, 6.54, 50.66], [4.36, 3.31, 50.65], [5.08, 7.45, 49.16], [6.33, 3.67, 49.16], [1.93, 4.29, 47.71], [5.71, 5.56, 47.72], [5.08, 1.14, 46.3], [3.82, 4.93, 46.3], [3.19, 6.82, 44.87], [4.45, 3.03, 44.87], [5.08, 7.45, 43.45], [6.33, 3.66, 43.45], [1.93, 4.3, 42.03], [5.71, 5.56, 42.03], [5.08, 1.14, 40.61], [3.82, 4.93, 40.61], [3.19, 6.82, 39.18], [4.45, 3.03, 39.18], [5.08, 7.45, 37.76], [6.33, 3.66, 37.76], [1.93, 4.3, 36.34], [5.71, 5.56, 36.34], [5.07, 1.11, 34.95], [3.81, 4.97, 34.9], [3.25, 6.85, 33.39], [4.48, 3.01, 33.56], [5.15, 7.58, 31.91], [6.3, 3.68, 32.12], [1.92, 4.32, 30.87], [5.57, 5.47, 30.7], [3.43, 5.5, 29.32], [7.59, 6.19, 50.7], [5.8, 11.59, 50.66], [6.87, 8.35, 50.65], [7.59, 12.5, 49.16], [8.85, 8.71, 49.16], [4.44, 9.34, 47.71], [8.23, 10.61, 47.72], [7.59, 6.19, 46.3], [6.33, 9.97, 46.3], [5.7, 11.86, 44.87], [6.96, 8.08, 44.87], [7.59, 12.5, 43.45], [8.85, 8.71, 43.45], [4.45, 9.34, 42.03], [8.22, 10.6, 42.03], [7.59, 6.19, 40.61], [6.33, 9.97, 40.61], [5.7, 11.86, 39.18], [6.96, 8.08, 39.18], [7.59, 12.5, 37.76], [8.85, 8.71, 37.76], [4.45, 9.34, 36.34], [8.22, 10.6, 36.34], [7.58, 6.2, 34.91], [6.33, 9.96, 34.91], [5.59, 11.82, 33.49], [6.98, 8.1, 33.45], [7.51, 12.54, 32.24], [8.92, 8.58, 32.05], [4.47, 9.35, 30.27], [8.16, 10.64, 30.9], [6.42, 10.49, 29.2], [2.56, 8.71, 50.7], [0.77, 1.5, 50.66], [1.84, 10.88, 50.65], [2.56, 2.4, 49.16], [3.82, 11.24, 49.16], [11.99, 11.86, 47.71], [3.2, 0.51, 47.72], [2.56, 8.71, 46.3], [1.3, 12.5, 46.3], [0.68, 1.77, 44.87], [1.93, 10.6, 44.87], [2.56, 2.4, 43.45], [3.82, 11.23, 43.45], [11.99, 11.87, 42.03], [3.19, 0.51, 42.03], [2.56, 8.71, 40.61], [1.3, 12.5, 40.61], [0.68, 1.77, 39.18], [1.93, 10.6, 39.18], [2.56, 2.4, 37.76], [3.82, 11.23, 37.76], [11.99, 11.87, 36.34], [3.19, 0.51, 36.34], [2.58, 8.69, 34.9], [1.33, 12.45, 34.93], [0.75, 1.76, 33.58], [1.96, 10.58, 33.44], [2.63, 2.39, 32.15], [3.81, 11.11, 31.91], [12.04, 11.95, 30.84], [3.11, 0.5, 30.61], [1.06, 0.27, 29.19]], "relaxed_positions_A": [[5.5, 4.49, 6.94], [1.2, 2.34, 6.9], [2.34, 8.56, 9.02], [0.42, 0.64, 8.73], [3.28, 3.42, 8.57], [0.52, 6.52, 8.64], [1.5, 11.02, 9.81], [4.62, 7.72, 10.06], [4.75, 1.57, 10.15], [1.66, 4.73, 10.48], [12.54, 3.11, 11.68], [3.2, 6.33, 11.77], [12.51, 9.46, 11.64], [3.09, 12.53, 11.68], [4.72, 4.73, 13.1], [1.4, 1.58, 13.27], [1.74, 7.88, 13.27], [4.72, 11.04, 13.44], [3.14, 9.46, 14.84], [0.0, 0.0, 14.84], [3.14, 3.15, 14.84], [0.0, 6.31, 14.84], [1.57, 11.04, 16.24], [4.55, 7.88, 16.41], [4.88, 1.58, 16.41], [1.57, 4.73, 16.58], [0.0, 3.15, 17.98], [3.14, 6.31, 17.98], [0.0, 9.46, 17.98], [3.14, 0.0, 17.98], [4.72, 4.73, 19.39], [1.4, 1.58, 19.56], [1.74, 7.88, 19.56], [4.72, 11.04, 19.72], [3.14, 9.46, 21.13], [0.0, 0.0, 21.13], [3.14, 3.15, 21.13], [0.0, 6.31, 21.13], [1.57, 11.04, 22.53], [4.55, 7.88, 22.7], [4.88, 1.58, 22.7], [1.57, 4.73, 22.87], [0.0, 3.15, 24.26], [3.04, 6.38, 24.34], [0.21, 9.24, 24.32], [3.19, 12.59, 24.24], [4.98, 4.96, 25.44], [1.85, 1.95, 25.77], [1.75, 7.64, 26.35], [4.26, 10.63, 25.96], [2.7, 7.86, 29.05], [0.52, 0.1, 26.93], [3.76, 3.51, 27.55], [12.32, 5.84, 27.55], [4.98, 1.08, 28.97], [0.18, 3.26, 29.22], [11.79, 4.49, 6.94], [7.48, 2.34, 6.9], [8.62, 8.56, 9.02], [6.7, 0.64, 8.73], [9.57, 3.42, 8.57], [6.81, 6.52, 8.64], [7.79, 11.02, 9.81], [10.91, 7.72, 10.06], [11.04, 1.57, 10.15], [7.94, 4.73, 10.48], [6.25, 3.11, 11.68], [9.48, 6.33, 11.77], [6.22, 9.46, 11.64], [9.37, 12.53, 11.68], [11.0, 4.73, 13.1], [7.69, 1.58, 13.27], [8.03, 7.88, 13.27], [11.0, 11.04, 13.44], [9.43, 9.46, 14.84], [6.29, 0.0, 14.84], [9.43, 3.15, 14.84], [6.29, 6.31, 14.84], [7.86, 11.04, 16.24], [10.83, 7.88, 16.41], [11.17, 1.58, 16.41], [7.86, 4.73, 16.58], [6.29, 3.15, 17.98], [9.43, 6.31, 17.98], [6.29, 9.46, 17.98], [9.43, 0.0, 17.98], [11.0, 4.73, 19.39], [7.69, 1.58, 19.56], [8.03, 7.88, 19.56], [11.0, 11.04, 19.72], [9.43, 9.46, 21.13], [6.29, 0.0, 21.13], [9.43, 3.15, 21.13], [6.29, 6.31, 21.13], [7.86, 11.04, 22.53], [10.83, 7.88, 22.7], [11.17, 1.58, 22.7], [7.86, 4.73, 22.87], [6.33, 3.08, 24.21], [9.42, 6.36, 24.29], [6.27, 9.51, 24.27], [9.45, 12.6, 24.25], [10.78, 4.53, 25.62], [7.43, 1.25, 25.82], [8.11, 8.05, 25.91], [11.31, 11.14, 25.84], [9.35, 10.02, 27.12], [6.16, 11.9, 27.25], [8.87, 3.22, 27.28], [5.69, 7.25, 27.23], [9.7, 11.7, 29.32], [6.58, 4.76, 28.29], [10.01, 11.22, 50.75], [8.21, 4.01, 50.71], [9.28, 0.77, 50.7], [10.0, 4.91, 49.21], [11.26, 1.13, 49.21], [6.85, 1.76, 47.77], [10.64, 3.02, 47.77], [10.0, 11.22, 46.35], [8.75, 2.39, 46.35], [8.12, 4.28, 44.92], [9.37, 0.5, 44.92], [10.0, 4.91, 43.5], [11.26, 1.13, 43.5], [6.86, 1.76, 42.08], [10.63, 3.02, 42.08], [10.0, 11.22, 40.66], [8.75, 2.39, 40.66], [8.12, 4.28, 39.23], [9.37, 0.5, 39.23], [10.0, 4.91, 37.81], [11.26, 1.13, 37.81], [6.86, 1.76, 36.39], [10.63, 3.02, 36.39], [10.0, 11.22, 34.97], [8.74, 2.43, 34.98], [8.12, 4.29, 33.52], [9.33, 0.52, 33.59], [9.95, 5.06, 32.08], [11.29, 1.13, 32.29], [6.9, 1.77, 30.69], [10.68, 3.02, 30.87], [9.09, 1.8, 29.46], [-0.05, 3.65, 50.75], [10.72, 9.05, 50.71], [11.8, 5.82, 50.7], [-0.06, 9.96, 49.21], [1.2, 6.18, 49.21], [9.37, 6.8, 47.77], [0.58, 8.07, 47.77], [-0.05, 3.65, 46.35], [11.26, 7.44, 46.35], [10.63, 9.33, 44.92], [11.89, 5.54, 44.92], [-0.06, 9.96, 43.5], [1.2, 6.17, 43.5], [9.37, 6.81, 42.08], [0.57, 8.07, 42.08], [-0.05, 3.65, 40.66], [11.26, 7.44, 40.66], [10.63, 9.33, 39.23], [11.89, 5.54, 39.23], [-0.06, 9.96, 37.81], [1.2, 6.17, 37.81], [9.37, 6.81, 36.39], [0.57, 8.07, 36.39], [-0.06, 3.67, 34.97], [11.26, 7.44, 35.0], [10.64, 9.31, 33.56], [11.84, 5.57, 33.57], [-0.04, 9.88, 32.13], [1.13, 6.29, 32.19], [9.12, 6.73, 30.48], [0.68, 8.13, 30.6], [11.33, 7.06, 29.67], [4.98, 1.13, 50.75], [3.18, 6.53, 50.71], [4.25, 3.29, 50.7], [4.97, 7.44, 49.21], [6.23, 3.65, 49.21], [1.82, 4.28, 47.77], [5.61, 5.55, 47.77], [4.97, 1.13, 46.35], [3.72, 4.91, 46.35], [3.09, 6.8, 44.92], [4.34, 3.02, 44.92], [4.97, 7.44, 43.5], [6.23, 3.65, 43.5], [1.83, 4.28, 42.08], [5.6, 5.54, 42.08], [4.97, 1.13, 40.66], [3.72, 4.91, 40.66], [3.09, 6.8, 39.23], [4.34, 3.02, 39.23], [4.97, 7.44, 37.81], [6.23, 3.65, 37.81], [1.83, 4.28, 36.39], [5.6, 5.54, 36.39], [4.97, 1.1, 34.99], [3.72, 4.95, 34.95], [3.15, 6.84, 33.47], [4.38, 2.99, 33.61], [5.06, 7.54, 31.98], [6.19, 3.67, 32.14], [1.83, 4.31, 30.94], [5.53, 5.5, 30.73], [3.37, 5.46, 29.39], [7.49, 6.17, 50.75], [5.69, 11.58, 50.71], [6.77, 8.34, 50.7], [7.49, 12.48, 49.21], [8.75, 8.7, 49.21], [4.34, 9.33, 47.77], [8.12, 10.59, 47.77], [7.49, 6.17, 46.35], [6.23, 9.96, 46.35], [5.6, 11.85, 44.92], [6.86, 8.07, 44.92], [7.49, 12.48, 43.5], [8.75, 8.7, 43.5], [4.35, 9.33, 42.08], [8.12, 10.59, 42.08], [7.49, 6.17, 40.66], [6.23, 9.96, 40.66], [5.6, 11.85, 39.23], [6.86, 8.07, 39.23], [7.49, 12.48, 37.81], [8.75, 8.7, 37.81], [4.35, 9.33, 36.39], [8.12, 10.59, 36.39], [7.48, 6.18, 34.95], [6.23, 9.95, 34.96], [5.5, 11.82, 33.54], [6.88, 8.08, 33.52], [7.39, 12.51, 32.22], [8.84, 8.55, 32.11], [4.34, 9.31, 30.37], [8.0, 10.55, 30.93], [6.28, 10.32, 29.14], [2.46, 8.7, 50.75], [0.66, 1.48, 50.71], [1.74, 10.86, 50.7], [2.46, 2.39, 49.21], [3.72, 11.22, 49.21], [11.88, 11.85, 47.77], [3.09, 0.5, 47.77], [2.46, 8.7, 46.35], [1.2, 12.48, 46.35], [0.57, 1.76, 44.92], [1.83, 10.59, 44.92], [2.46, 2.39, 43.5], [3.72, 11.22, 43.5], [11.89, 11.85, 42.08], [3.09, 0.5, 42.08], [2.46, 8.7, 40.66], [1.2, 12.48, 40.66], [0.57, 1.76, 39.23], [1.83, 10.59, 39.23], [2.46, 2.39, 37.81], [3.72, 11.22, 37.81], [11.89, 11.85, 36.39], [3.09, 0.5, 36.39], [2.47, 8.68, 34.95], [1.23, 12.44, 34.99], [0.64, 1.74, 33.62], [1.85, 10.58, 33.51], [2.53, 2.36, 32.2], [3.71, 11.09, 31.98], [11.89, 11.88, 30.84], [3.01, 0.47, 30.67], [0.97, 0.22, 29.26]], "largest_force_eV_per_A": 0.061}, "notes_on_the_results": {"known_limit": "Our DFT code often warns that a k-mesh, which is shifted off Γ, lacks the crystal's symmetry. For 107 bulk crystals with that warning, the HSE06 gaps were within 0.1 eV of VASP's. Its effect on the slabs is untested. ", "warnings": ["ZnSnSb₂'s bare levels, and so the dipole, are those of its partly filled plane, and may be far from a real surface's. So may the line-up, where the crystals hardly bond.", "r²SCAN all but closes ZnSnSb₂'s gap, so its edges are less sure.", "AlGaAs₂'s bare levels, and so the dipole, are those of its partly filled plane, and may be far from a real surface's. So may the line-up, where the crystals hardly bond.", "The joined cell has rearranged, moving an atom of Sb in ZnSnSb₂ by 2.9 Å, and another search could end elsewhere.", "The crystals have begun to react or mix, and the values include that. These atoms have lost at least half of their shortest bonds to their own crystal, and are bonded to the other: 1 Zn of ZnSnSb₂ (from Sb to Ga) and 2 Sb of ZnSnSb₂ (from Sn to As).", "Alone, the slab of ZnSnSb₂ has rearranged, moving an atom of Zn by 1.3 Å. Its bare levels are that slab's, and the work is measured against it.", "Alone, the slab of AlGaAs₂ has rearranged, moving an atom of Ga by 1.2 Å. Its bare levels are that slab's, and the work is measured against it."]}, "run_times": ["structure search with the learned potential PET-MAD and D3 (272 atoms): 575 s on 16 vCPUs (AMD EPYC).", "r²SCAN+rVV10 potentials and edges of a bulk crystal in our DFT code, 2 runs (4 to 8 atoms): 7 to 10 s each on 16 vCPUs (AMD EPYC, Intel Xeon).", "HSE06 band edges of a bulk crystal in our DFT code, 2 runs (4 to 8 atoms): 9 to 34 s each on 16 vCPUs (AMD EPYC, Intel Xeon).", "r²SCAN+rVV10 relaxation of a slab in our DFT code (272 atoms): 1,100 s on 60 vCPUs (AMD EPYC).", "r²SCAN+rVV10 single point of a slab in our DFT code (272 atoms): 250 s on 60 vCPUs (Intel Xeon).", "r²SCAN+rVV10 relaxation of a slab in our DFT code, 2 runs (112 to 160 atoms): 274 to 316 s each on 16 vCPUs (AMD EPYC, Intel Xeon).", "r²SCAN+rVV10 single point of a slab in our DFT code, 2 runs (112 to 160 atoms): 141 to 168 s each on 16 vCPUs (Intel Xeon).", "r²SCAN+rVV10 relaxation of a slab in our DFT code, with no result as it stopped with an error, 2 runs: 348 to 390 s each on 16 vCPUs (Intel Xeon).", "r²SCAN+rVV10 single point of a slab in our DFT code, with no result as it stopped with an error, 2 runs: 461 to 562 s each on 16 vCPUs (Intel Xeon)."]}